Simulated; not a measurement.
{"formula": "Ca3Al2TiO8", "space_group": "P2_1", "property": "elastic stiffness", "method": {"name": "r²SCAN, from the stresses under strains of about 1% with the atoms relaxed, at 0 K", "program": "dft", "known_error": "In our tests of r²SCAN on semiconductors and insulators without moments, the bulk modulus was typically 6% from the measured one (167 crystals), and the shear modulus 4%, mostly too high (57)."}, "notes": ["The constants are the independent ones, in Voigt's notation, with x along a and y in the plane of a and b.", "The first three moduli are a polycrystal's, as Hill's means of Reuss's and Voigt's bounds, and they give the sound speeds and the Debye temperature. The hydrostatic bulk modulus is a single crystal's, in the limit of zero pressure. The minimum conductivity is Cahill's estimate of what vibrations alone would carry in the same solid fully disordered, at high temperature, and isn't the crystal's.", "An elastically stable crystal can still have unstable vibrations.", "The remaining notes are on the crystal's structure and ground state.", "In a wide-gap oxide of Ti, V, Nb, Ta, Mo or W, the gap in r²SCAN is typically 0 to 15% below the measured edge of absorption, by our tests."], "values": {"bulk_modulus_GPa": 163, "shear_modulus_GPa": 89.9, "young_modulus_GPa": 228, "poisson_ratio": 0.27, "elastically_stable": true, "elastic_constants_GPa": {"C11": 312, "C12": 79.1, "C13": 127, "C22": 298, "C23": 98.4, "C33": 253, "C44": 95.6, "C55": 104, "C66": 71.7, "C15": -1.5, "C25": -0.2, "C35": 1.3, "C46": -1.9}, "density_g_per_cm3": 3.68, "hydrostatic_bulk_modulus_GPa": 163, "bulk_modulus_bounds_GPa": [163, 164], "shear_modulus_bounds_GPa": [88.2, 91.6], "universal_anisotropy_index": 0.19, "bulk_over_shear_modulus": 1.82, "young_moduli_along_x_y_z_GPa": [244, 256, 185], "linear_compressibilities_along_x_y_z_per_TPa": [1.75, 2.15, 2.24], "longitudinal_sound_speed_km_per_s": 8.77, "transverse_sound_speed_km_per_s": 4.94, "mean_sound_speed_km_per_s": 5.5, "debye_temperature_K": 730, "minimum_lattice_thermal_conductivity_W_per_m_K": 2.1}, "structure": {"cell": {"a": 5.45, "b": 5.316, "c": 10.895, "beta": 90.22}, "sites": [["Ca", "2a", 0.2199, 0, 0.1863], ["Ca", "2a", 0.2231, 0.9976, 0.8121], ["Ca", "2a", 0.2353, 0.9877, 0.5005], ["Al", "2a", 0.2563, 0.4907, 0.6747], ["Al", "2a", 0.3246, 0.5387, 0.9977], ["Ti", "2a", 0.2635, 0.4908, 0.3354], ["O", "2a", 0.0044, 0.7366, 0.6545], ["O", "2a", 0.0055, 0.2424, 0.6549], ["O", "2a", 0.1797, 0.4706, 0.136], ["O", "2a", 0.1909, 0.4778, 0.8548], ["O", "2a", 0.3163, 0.4895, 0.5028], ["O", "2a", 0.3925, 0.8693, 0.0002], ["O", "2a", 0.495, 0.7407, 0.6966], ["O", "2a", 0.4967, 0.7466, 0.3029]], "relaxed_in": "r²SCAN", "starting_structure": "a guess, made by putting other elements into another crystal's structure, and relaxing or resizing it with learned potentials"}, "ground_state": {"method": "r²SCAN", "program": "dft", "energy_above_hull_meV_per_atom": 0, "magnetic_order": "none"}, "run_times": {"this_property": ["r²SCAN relaxation in a fixed cell for the elastic constants, 9 runs (28 atoms, 64 k-points): from 21 s (4 steps) to 44 s (6 steps) on 16 vCPUs (AMD EPYC), summing to 5.5 min."]}}